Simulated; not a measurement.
{"formula": "ZrVB2", "space_group": "Amm2", "property": "plasma frequency and Fermi velocity", "method": {"name": "r²SCAN", "program": "The DFT code and BoltzTraP2 26.3.1", "known_error": "In our tests on 28 metals, its plasma frequencies missed the measured ones by 13% in the median and were mostly too high, most of all in the magnets Fe and FeSn, at 1.7 and 2.6 times the measured."}, "notes": ["BoltzTraP2 interpolated the bands from 608 irreducible k-points. The sums over the Fermi surface are at 300 K, without spin–orbit coupling, averaged over magnetic domains. The plasma frequency is Drude's, unscreened. All electrons are taken to have one mean free path λ, which isn't calculated. Correlations that make electrons heavier are left out.", "These are the figures of the magnetic order that is given, and can change much with that order."], "caution": "The crystal's structure or ground state is in some doubt; see the notes after the results.", "values": {"plasma_frequency_eV": 2.73, "rms_fermi_velocity_1e5_m_per_s": 3.06, "resistivity_times_mean_free_path_1e-16_ohm_m2": 21.6, "lowest_plasma_frequency_eV": 2.12, "highest_plasma_frequency_eV": 3.53, "resistivity_times_mean_free_path_along_best_axis_1e-16_ohm_m2": 14.0, "resistivity_times_mean_free_path_along_worst_axis_1e-16_ohm_m2": 30.1}, "structure": {"cell": {"a": 3.093, "b": 3.275, "c": 8.99}, "sites": [["Zr", "2a", 0, 0, 0], ["V", "2b", 0.5, 0, 0.2853], ["B", "2a", 0, 0, 0.7136], ["B", "2b", 0.5, 0, 0.6144]], "relaxed_in": "r²SCAN", "starting_structure": "a guess, made by putting other elements into a known structure and scaling its cell"}, "ground_state": {"method": "r²SCAN", "program": "dft", "energy_above_hull_meV_per_atom": 142, "magnetic_order": "antiferromagnetic"}, "notes_on_the_results": {"notes": ["The plasma frequency is 3.53 eV along a, 2.32 along b and 2.12 along c, with a root mean square of 2.73. On their own k-mesh, these sums have 0.35 states per eV and atom at the Fermi level.", "The resistivity times λ is 14.0 × 10⁻¹⁶ Ω m² along a, 29.4 along b and 30.1 along c, with a harmonic mean of 21.6.", "The remaining notes are on the crystal's structure and ground state.", "Only some starts reach its moments, and DFT often gives such a metal moments that the real one lacks, so this one's may not be real."]}, "run_times": {"this_property": ["r²SCAN single point with band energies, 3 runs (8 atoms, 2,304 k-points, spin-polarised): from 55 s (bands at 231 k-points) to 75 s (bands at 608 k-points) on 16 vCPUs, summing to 3.3 min.", "BoltzTraP2, band interpolation and Boltzmann transport, 2 runs (8 atoms, 10 bands): 5 s (608 irreducible k-points) and 6 s (231 irreducible k-points) on 4 vCPUs (AMD EPYC).", "Together these used 53 vCPU-minutes."]}}